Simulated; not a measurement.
{"material": "R-3m CuRhO₂(10-14) on P-3m1 TiS₂(0001)", "family": "junctions of semiconductors and insulators", "design": {"substrate": "TiS2", "film": "CuRhO2", "fit": 1}, "method": "One abrupt interface between two stoichiometric slabs in vacuum, at 0 K, with the film strained to the substrate. Indices are on the axes of each space group's standard setting. Each crystal was relaxed beforehand in r²SCAN+rVV10 in VASP. The learned potential PET-MAD ranked its faces and endings, and with D3 chose the arrangement, and but for magnetic metals and some other magnets set the film's thinning and inner displacements and each slab's far face, which DFT holds as they are. r²SCAN+rVV10 in our DFT code (PAW, 480 eV, dipole correction) relaxed up to 6 Å on each side of the interface, and the same atoms of each slab alone, for up to three pairs of endings. The values are those of the pair with the highest work of separation less the cost of its two cuts, which is the potential's less what the bare slabs gain in DFT. Band edges are those of the unstrained bulk crystals in HSE06, plus any spin–orbit shift from r²SCAN in VASP, lined up by the atoms' potentials in each slab's middle, and followed to the interface along any field there.", "check_against_measurements": {"summary": "The valence offsets were compared with published measurements on 103 pairs, whatever face was measured, and the conduction offsets on 40, many of them derived from measured gaps. They were 0.91 and 0.93 eV off (root mean square). Half of the valence offsets were within 0.38 eV, but 19 missed by over 1 eV, and the worst by 3.9 eV. Sorted afterwards, those with a face that is said to be made neutral by a partly filled plane, or with a warning of a field, did no better than predicting no change, and those with a gap of over 6 eV were about 1.2 eV off. The work and the dipole are unchecked. About a fifth of the library was added after this comparison: most of its magnets, ordered alloys and semimetals, every crystal of over 24 atoms, and those with Pr, Nd or a noble gas.", "properties": {"valence offset": {"bar": "missed, with a mean error in a change of 0.92 eV, against a bar of 0.35 and 1.76 for predicting no change", "least_change_taken_as_resolved": "0.95 eV"}, "conduction offset": {"bar": "missed, with a mean error in a change of 0.70 eV, against a bar of 0.35 and 1.42 for predicting no change", "least_change_taken_as_resolved": "0.95 eV"}}}, "known_limit": "Our DFT code often warns that a k-mesh, which is shifted off Γ, lacks the crystal's symmetry. For 107 bulk crystals with that warning, the HSE06 gaps were within 0.1 eV of VASP's. Its effect on the slabs is untested.", "warnings": ["Nothing tests how far the two crystals would react in time, or whether this interface could be grown. Other faces, endings or oxygen contents can give very different values."], "caution": "Some of these results are doubtful; see the notes after them.", "substrate": {"formula": "TiS2", "space_group": "P-3m1", "lattice_lengths_A": [3.412, 3.412, 5.724], "face": "(0001)", "cells_in_the_ending": 1, "outer_planes_before_relaxing": "S, Ti at 1.4 Å, S at 2.8 Å", "on_the_relaxed_bare_face": "each element's outermost atom lies at a depth of 0.0 Å for S and 1.4 Å for Ti", "hse06_gap_eV": 0.61, "r2scan_rvv10_gap_without_spin_orbit_coupling_eV": 0.12, "spin_orbit_coupling_included": false, "bare_ionisation_energy_eV": 6.28, "bare_electron_affinity_eV": 5.67}, "film": {"formula": "CuRhO2", "space_group": "R-3m", "lattice_lengths_A": [3.072, 3.072, 17.074], "face": "(10-14)", "cells_in_the_ending": 1, "outer_planes_before_relaxing": "O, CuRh at 1.3 Å, O at 2.3 Å, O at 2.6 Å", "on_the_relaxed_bare_face": "each element's outermost atom lies at a depth of 0.0 Å for O, 0.9 Å for Cu and 1.0 Å for Rh", "note": "The lattice lengths are the unstrained crystal's, and the bare levels the strained film's.", "hse06_gap_eV": 2.29, "r2scan_rvv10_gap_without_spin_orbit_coupling_eV": 1.0, "spin_orbit_coupling_included": true, "bare_ionisation_energy_eV": 6.9, "bare_electron_affinity_eV": 4.61}, "fit": "2 cells of CuRhO₂(10-14) on 4 of TiS₂(0001), with [1-210] along [1-100], in 40.3 Å² and 128 atoms; the film is strained by +1.8% and −3.8% in the plane and +0.6% along its normal", "values": {"valence_offset_eV": -0.82, "conduction_offset_eV": 0.86, "work_of_separation_J_per_m2": 0.4, "shortest_distance_across_A": 2.23, "interface_dipole_eV": -0.2, "alignment": "straddling (type I), with the lower conduction edge in TiS₂ and the higher valence edge in TiS₂"}, "standard_errors": {}, "definitions": {"valence_offset_eV": "The film's valence edge less the substrate's.", "conduction_offset_eV": "The film's conduction edge less the substrate's.", "work_of_separation_J_per_m2": "The energy to part the interface into two relaxed slabs, with the film still strained.", "shortest_distance_across_A": "The shortest distance between an atom of the substrate and one of the film.", "interface_dipole_eV": "How far joining raises the film's levels against the substrate's, from where a common vacuum level puts them."}, "search": ["the learned potential PET-MAD, with D3's dispersion, relaxed 32 placings, and has a work of separation of 0.46 J/m² for this one", "TiS₂ ends, before relaxing and in one cell of its face, in S, Ti at 1.4 Å, S at 2.8 Å", "CuRhO₂ ends, before relaxing and in one cell of its face, in O, CuRh at 1.3 Å, O at 2.3 Å, O at 2.6 Å"], "other_endings": [], "bonding": "shortest distance across 2.23 Å (Cu–S, the film's atom first); contacts within 1.17 times their covalent radii and 0.7 Å of both atoms' shortest: Cu–S 2.5 per nm² at 2.23 Å", "structure": {"cell_A": [[0.0, 5.91, 0.0], [-6.824, 0.0, 0.0], [0.0, 0.0, 57.6]], "symbols": "S Ti S S Ti S S Ti S S Ti S S Ti S S Ti S S Ti S S Ti S S Ti S S Ti S S Ti S S Ti S S Ti S S Ti S S Ti S S Ti S O Cu Rh O O Cu Rh O O Cu Rh O O Cu Rh O O Cu Rh O O Cu Rh O O Cu Rh O O Cu Rh O O Cu Rh O O Cu Rh O O Cu Rh O O Cu Rh O O Cu Rh O O Cu Rh O O Cu Rh O O Cu Rh O O Cu Rh O O Cu Rh O O Cu Rh O O Cu Rh O", "substrate_atoms": 48, "positions_from_the_learned_potential_A": [[-1.71, 0.98, 6.62], [-3.42, 5.9, 8.03], [-3.41, 1.97, 9.44], [-1.71, 0.98, 12.35], [-3.41, 0.0, 13.76], [-3.41, 1.97, 15.16], [-1.71, 0.98, 18.07], [-3.41, 0.0, 19.48], [-3.41, 1.97, 20.89], [-1.67, 0.98, 23.77], [-3.38, 5.91, 25.17], [-3.39, 1.96, 26.61], [-3.41, 3.93, 6.62], [-5.12, 2.94, 8.03], [-5.12, 4.92, 9.44], [-3.41, 3.94, 12.35], [-5.12, 2.96, 13.76], [-5.12, 4.93, 15.16], [-3.41, 3.94, 18.07], [-5.12, 2.96, 19.48], [-5.12, 4.93, 20.89], [-3.4, 3.93, 23.78], [-5.05, 2.95, 25.23], [-5.08, 4.92, 26.63], [-5.12, 0.98, 6.62], [-0.0, 5.9, 8.03], [-0.0, 1.97, 9.44], [-5.12, 0.98, 12.35], [0.0, 0.0, 13.76], [-0.0, 1.97, 15.16], [-5.12, 0.98, 18.07], [0.0, 0.0, 19.48], [-0.0, 1.97, 20.89], [-5.1, 0.99, 23.79], [-6.79, 5.85, 25.15], [-6.8, 1.94, 26.65], [-0.0, 3.93, 6.62], [-1.71, 2.94, 8.03], [-1.71, 4.92, 9.44], [-6.82, 3.94, 12.35], [-1.71, 2.96, 13.76], [-1.71, 4.93, 15.16], [-6.82, 3.94, 18.07], [-1.71, 2.96, 19.48], [-1.71, 4.93, 20.89], [-6.78, 3.9, 23.79], [-1.7, 2.95, 25.18], [-1.67, 4.92, 26.52], [-4.01, 1.97, 50.98], [-6.23, 3.45, 49.27], [-3.9, 3.45, 49.83], [-1.17, 3.45, 48.86], [-3.48, 4.92, 48.45], [-5.05, 1.97, 47.48], [-1.68, 1.97, 47.63], [-6.7, 1.97, 46.64], [-2.13, 3.45, 46.25], [-3.71, 3.45, 45.32], [-0.3, 3.45, 45.33], [-5.29, 3.45, 44.39], [-0.7, 4.93, 43.99], [-2.28, 1.97, 43.05], [-5.69, 1.97, 43.05], [-3.86, 1.97, 42.12], [-6.09, 3.45, 41.71], [-0.84, 3.45, 40.78], [-4.26, 3.45, 40.78], [-2.43, 3.45, 39.85], [-4.66, 4.93, 39.44], [-6.24, 1.97, 38.51], [-2.83, 1.97, 38.51], [-1.0, 1.97, 37.58], [-3.22, 3.45, 37.17], [-4.8, 3.45, 36.23], [-1.39, 3.45, 36.24], [-6.39, 3.45, 35.31], [-1.79, 4.93, 34.9], [-3.37, 1.97, 33.93], [-6.78, 1.97, 33.97], [-4.98, 1.97, 33.02], [-0.37, 3.45, 32.66], [-2.07, 3.47, 31.93], [-5.39, 3.45, 31.63], [-3.59, 3.53, 30.84], [-5.8, 4.92, 30.37], [-0.08, 1.65, 28.86], [-2.74, 2.02, 29.85], [-1.95, 3.54, 28.86], [-4.01, 4.92, 50.98], [-6.23, 0.49, 49.27], [-3.9, 0.49, 49.83], [-1.17, 0.49, 48.86], [-3.48, 1.97, 48.45], [-5.05, 4.92, 47.48], [-1.68, 4.93, 47.63], [-6.7, 4.93, 46.64], [-2.13, 0.49, 46.25], [-3.71, 0.49, 45.32], [-0.3, 0.49, 45.33], [-5.29, 0.49, 44.39], [-0.7, 1.97, 43.99], [-2.28, 4.92, 43.05], [-5.69, 4.93, 43.05], [-3.86, 4.92, 42.12], [-6.09, 0.5, 41.71], [-0.84, 0.49, 40.78], [-4.26, 0.49, 40.78], [-2.43, 0.49, 39.85], [-4.66, 1.97, 39.44], [-6.24, 4.92, 38.51], [-2.83, 4.93, 38.51], [-1.0, 4.92, 37.58], [-3.22, 0.5, 37.17], [-4.8, 0.49, 36.23], [-1.39, 0.49, 36.24], [-6.39, 0.49, 35.31], [-1.79, 1.97, 34.9], [-3.36, 4.93, 33.92], [-6.78, 4.92, 33.97], [-4.97, 4.92, 33.01], [-0.39, 0.49, 32.67], [-2.11, 0.55, 32.01], [-5.45, 0.5, 31.64], [-3.63, 0.57, 30.95], [-5.92, 1.95, 30.41], [-0.42, 4.24, 29.55], [-2.71, 5.08, 29.86], [-1.79, 0.64, 28.9]], "relaxed_positions_A": [[-1.71, 0.98, 6.62], [-3.42, 5.9, 8.03], [-3.41, 1.97, 9.44], [-1.71, 0.98, 12.35], [-3.41, 0.0, 13.76], [-3.41, 1.97, 15.16], [-1.71, 0.98, 18.07], [-3.41, 0.0, 19.48], [-3.41, 1.97, 20.89], [-1.67, 1.02, 23.8], [-3.38, 5.95, 25.21], [-3.39, 1.99, 26.64], [-3.41, 3.93, 6.62], [-5.12, 2.94, 8.03], [-5.12, 4.92, 9.44], [-3.41, 3.94, 12.35], [-5.12, 2.96, 13.76], [-5.12, 4.93, 15.16], [-3.41, 3.94, 18.07], [-5.12, 2.96, 19.48], [-5.12, 4.93, 20.89], [-3.39, 3.96, 23.81], [-5.06, 2.99, 25.24], [-5.08, 4.96, 26.65], [-5.12, 0.98, 6.62], [-0.0, 5.9, 8.03], [-0.0, 1.97, 9.44], [-5.12, 0.98, 12.35], [0.0, 0.0, 13.76], [0.0, 1.97, 15.16], [-5.12, 0.98, 18.07], [0.0, 0.0, 19.48], [0.0, 1.97, 20.89], [-5.09, 1.02, 23.81], [-6.79, 5.9, 25.17], [-6.8, 1.97, 26.67], [-0.0, 3.93, 6.62], [-1.71, 2.94, 8.03], [-1.71, 4.92, 9.44], [-6.82, 3.94, 12.35], [-1.71, 2.96, 13.76], [-1.71, 4.93, 15.16], [-6.82, 3.94, 18.07], [-1.71, 2.96, 19.48], [-1.71, 4.93, 20.89], [-6.78, 3.93, 23.82], [-1.7, 2.99, 25.2], [-1.66, 4.97, 26.55], [-4.02, 1.96, 50.97], [-6.25, 3.44, 49.27], [-3.92, 3.44, 49.82], [-1.19, 3.44, 48.85], [-3.5, 4.92, 48.45], [-5.07, 1.96, 47.48], [-1.7, 1.96, 47.63], [-6.72, 1.96, 46.63], [-2.14, 3.44, 46.25], [-3.72, 3.44, 45.32], [-0.32, 3.44, 45.32], [-5.31, 3.44, 44.39], [-0.71, 4.92, 43.98], [-2.29, 1.96, 43.05], [-5.71, 1.96, 43.05], [-3.88, 1.96, 42.12], [-6.11, 3.44, 41.71], [-0.86, 3.44, 40.78], [-4.28, 3.44, 40.78], [-2.44, 3.44, 39.85], [-4.67, 4.92, 39.44], [-6.25, 1.96, 38.5], [-2.84, 1.96, 38.51], [-1.01, 1.96, 37.58], [-3.24, 3.44, 37.17], [-4.82, 3.44, 36.23], [-1.41, 3.44, 36.24], [-6.41, 3.44, 35.3], [-1.81, 4.92, 34.89], [-3.39, 1.96, 33.94], [-6.8, 1.96, 33.97], [-4.99, 1.96, 33.03], [-0.4, 3.44, 32.66], [-2.12, 3.45, 31.96], [-5.41, 3.45, 31.64], [-3.62, 3.5, 30.85], [-5.8, 4.91, 30.39], [-0.07, 1.63, 28.87], [-2.76, 2.04, 29.85], [-1.91, 3.52, 28.87], [-4.02, 4.92, 50.97], [-6.25, 0.48, 49.27], [-3.92, 0.48, 49.82], [-1.19, 0.48, 48.85], [-3.5, 1.96, 48.45], [-5.07, 4.92, 47.48], [-1.7, 4.92, 47.63], [-6.72, 4.92, 46.63], [-2.14, 0.49, 46.25], [-3.72, 0.48, 45.32], [-0.32, 0.49, 45.32], [-5.31, 0.48, 44.39], [-0.71, 1.97, 43.98], [-2.29, 4.92, 43.05], [-5.71, 4.92, 43.05], [-3.88, 4.92, 42.12], [-6.11, 0.49, 41.71], [-0.86, 0.48, 40.78], [-4.28, 0.49, 40.78], [-2.44, 0.48, 39.85], [-4.67, 1.97, 39.44], [-6.25, 4.92, 38.5], [-2.84, 4.92, 38.51], [-1.01, 4.92, 37.58], [-3.24, 0.49, 37.17], [-4.82, 0.48, 36.23], [-1.41, 0.49, 36.24], [-6.41, 0.48, 35.3], [-1.81, 1.97, 34.89], [-3.39, 4.92, 33.94], [-6.8, 4.92, 33.97], [-4.98, 4.92, 33.02], [-0.4, 0.49, 32.66], [-2.12, 0.56, 31.99], [-5.43, 0.5, 31.64], [-3.62, 0.56, 30.89], [-5.89, 1.96, 30.41], [-0.4, 4.2, 29.57], [-2.7, 5.01, 29.89], [-1.76, 0.62, 29.05]], "largest_force_eV_per_A": 0.048}, "notes_on_the_results": {"warnings": ["The slab of CuRhO₂ carries a field, by which its levels are put 0.15 eV lower at the interface than in its middle. The values are less sure for that.", "Alone, the slab of CuRhO₂ has states deep in its gap, as a face that isn't fully reconstructed does. Its bare levels, the dipole and the work may therefore be far from a real surface's, and so may the line-up where the crystals hardly bond.", "The joined cell has next to no gap in r²SCAN, so the offsets depend on how the states there are filled.", "The joined cell has rearranged, moving an atom of O in CuRhO₂ by 2.8 Å, and another search could end elsewhere.", "Alone, the slab of CuRhO₂ has rearranged, moving an atom of O by 2.4 Å, much as in the joined cell. Its bare levels are that slab's, and the work is measured against it."]}, "run_times": ["structure search with the learned potential PET-MAD and D3 (128 atoms): 282 s on 16 vCPUs (AMD EPYC).", "r²SCAN+rVV10 potentials and edges of a bulk crystal in our DFT code, 2 runs (3 to 4 atoms): 7 to 9 s each on 16 vCPUs (AMD EPYC, Intel Xeon).", "HSE06 band edges of a bulk crystal in our DFT code, 2 runs (3 to 4 atoms): 7 to 12 s each on 16 vCPUs (AMD EPYC, Intel Xeon).", "r²SCAN+rVV10 relaxation of a slab in our DFT code, 3 runs (48 to 128 atoms): 16 to 1,558 s each on 16 vCPUs (AMD EPYC).", "r²SCAN+rVV10 single point of a slab in our DFT code, 3 runs (48 to 128 atoms): 10 to 283 s each on 16 vCPUs (AMD EPYC, Intel Xeon)."]}